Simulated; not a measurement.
{"what": "One H atom of 5 eV hits Si(100)-(2×1), with one H on each dimer atom, along the normal, as an ion from a plasma would", "aimed_at": "a point 0.1 Å from the highest Si atom", "series": "Other records change one of the energy, the projectile, the angle, the aim and the surface.", "method": "Born–Oppenheimer dynamics on r²SCAN forces from plane-wave PAW DFT in VASP, at a cutoff of 400 eV, with the PAW files Si_GW and H_GW, the Γ point, Gaussian smearing of 0.08 eV and no dipole correction. Our script moved the atoms by velocity Verlet, with a varying time step. The slab was relaxed in r²SCAN, to forces of 0.04 eV/Å, and starts at rest, with no thermal or zero-point motion. The H arrives as a neutral atom with 5 eV far from the surface, and stands for an ion that has been neutralised on its way in. It starts spin-polarised, and the total spin is free to change. The atoms at the slab's back are on weak springs, with friction and a mass of at least 16 daltons, so that they take up the shock as a deep solid would. Atoms over 6.1 Å to the side of the first contact have a weaker friction, which takes up what would have spread sideways, unless the projectile has touched them or they're off their sites. Spin-polarised states are tried as atoms come loose. They're also tried every 70 steps while a bond is broken. From 81 fs on, up to 32 more trials come every four steps while a recoil of B, C, N, O, S, Se, Mo or W that has been torn from its bonds has no moment, or has come back with a high spin (when a lower one is tried), and up to 20 of them every ten steps while a bond is broken and there's no spin. A torn recoil counts as loose. If a trial's state is lower, and the atom or group that gains the moment is loose, that gets the difference back as motion, having been pulled back by too high a state. Otherwise the difference is lost. Whatever comes clear of the slab is taken out of the cell, and its energy is corrected for the rest of its way by calculating it and the slab apart. The run ends 60 fs after the last atom had 1 eV or was on its way out, or at a limit of time or steps. It goes on for up to 510 fs after the hardest collision while a halogen, or a projectile heavier than He, is driven in and most of the energy is potential, since it may then rebound. If a bond has changed, an atom other than H is over 2 Å from its place, or the slab has gained or lost an atom, it's then relaxed with its back held, which is a sudden quench. Any fall to another spin state that VASP made by itself, between trials, counts in the total's error.", "surface": "The slab was cut from the bulk crystal, with 7 atomic layers and an H-capped back. The lowest 2 layers and their H are held. This is the flat monohydride, whereas a wafer that was last cleaned in HF is rougher and richer in H. For this impact it was repeated sideways, to 2 times the area and thickened by 2.7 Å of its crystal. The cell is Si₁₄₄H₄₈, over 236 Å², and 13.1 Å thick. Here only 64 atoms count as its back, and the rest are free.", "known_errors": "This is one trajectory, and no yield or mean. The first collision changes smoothly with the aim and the energy, but what leaves and what damage stays can change wholly with a shift of a few tenths of an Å, as a real surface's vibrations would bring. The surface is undamaged, where one under a plasma is soon disordered. The electrons stay in their ground state, so an ion's neutralisation energy and any heating of the electrons are left out. Along the part of its path that lies no more than 1 Å outside the slab, Lindhard and Scharff's formula puts the projectile's loss to them at 0.3 eV (6% of its energy), which is only a rough guide for so slow an atom. The usual cells' sizes and frictions were tested with the learned potential NEP89 and a ZBL repulsion, on 780 impacts of Ar at 25 to 75 eV on 13 surfaces, against cells of about 800 to 1,500 atoms, which for the amorphous ones were wider but no deeper. The projectile's fate was the same in 97%, and the energy that it kept differed by a mean 0.4% of the impact's. Where either cell lost an atom off its top, both lost as many in about 70%. The counts of broken bonds differed by 28% of their mean. This sort of impact hasn't been checked against measurements.", "doubts": ["Some of these results are doubtful; see the notes after them."], "depths": "Depths count down from the host's top, which is the highest atom of its own elements in the slab at rest, outside any loose molecule, and are negative above that. Bonds are judged by distance.", "first_atoms_near_the_line_of_flight_in_r²SCAN": [{"atom": "H", "depth_Å": -1.39, "off_the_line_by_Å": 0.58, "bonded_to": "1 Si", "its_shortest_bond_Å": 1.49, "Bader_charge_e": -0.62}, {"atom": "Si", "depth_Å": 0.01, "off_the_line_by_Å": 0.1, "bonded_to": "3 Si and 1 H", "its_shortest_bond_Å": 1.49, "Bader_charge_e": 0.57}, {"atom": "Si", "depth_Å": 1.22, "off_the_line_by_Å": 1.94, "bonded_to": "4 Si", "its_shortest_bond_Å": 2.35}, {"atom": "Si", "depth_Å": 4.03, "off_the_line_by_Å": 1.17, "bonded_to": "4 Si", "its_shortest_bond_Å": 2.33}], "outcome_in_r²SCAN": "The H is reflected, and keeps 1.52 eV (30.4% of its energy). Nothing else leaves within 223 fs. No bond is left broken or new.", "the_trajectory_in_r²SCAN": {"fs": 223, "steps": 400, "the_projectile's_greatest_depth_Å": -1.03, "its_closest_approaches_Å": {"H": 0.63, "Si": 1.14}, "falls_to_a_lower_electronic_state": ["0.01 eV at 50 fs, of which 0.01 went back into motion"], "what_came_clear": [{"what": "H", "through": "the top", "clear_after_fs": 45, "kinetic_energy_far_away_eV": 1.52, "degrees_from_the_normal": 62, "turned_by_degrees": 118, "cost_of_the_rest_of_its_way_when_taken_out_eV": 0.01}], "greatest_kinetic_energy_of_one_of_the_slab's_atoms_eV": {"Si": {"in_the_trajectory": 0.4, "from_a_head-on_collision_of_two_free_atoms": 0.67}, "H": {"in_the_trajectory": 2.67, "from_a_head-on_collision_of_two_free_atoms": 5.0}}, "where_the_energy_is_at_the_end_eV": {"the_motion_of_all_that_left": 1.52, "the_motion_of_all_that_stayed": 1.41, "potential_energy": 1.82, "taken_up_by_friction": 0.07, "lost_in_changes_of_electronic_state": 0.0, "lost_by_the_total's_error": 0.17}, "some_steps": {"columns": ["fs", "the projectile's depth, Å", "its kinetic energy, eV", "its nearest atom, Å", "the slab's kinetic energy, eV", "the potential energy, eV"], "rows": [[0.3, -4.16, 5.01, "H 2.83", 0.0, -0.01], [2.3, -3.53, 5.02, "H 2.21", 0.0, -0.03], [4.4, -2.9, 5.04, "H 1.61", 0.0, -0.05], [6.4, -2.27, 4.98, "H 1.03", 0.03, -0.03], [8.7, -1.59, 3.56, "H 0.65", 0.35, 1.08], [11.5, -1.05, 1.29, "Si 1.14", 1.13, 2.55], [11.9, -1.03, 1.35, "Si 1.15", 1.24, 2.38], [14.9, -1.25, 2.74, "Si 1.68", 1.27, 0.92], [22.0, -1.86, 1.51, "H 1.38", 0.59, 2.82], [29.4, -2.47, 1.56, "H 2.02", 0.94, 2.41], [36.9, -3.11, 1.55, "H 2.55", 0.25, 3.11], [44.8, -3.76, 1.53, "H 3.15", 1.02, 2.35], [85.0, null, null, null, 2.03, 1.31], [205.3, null, null, null, 0.68, 2.58]]}}, "the_hardest_collision": {"about": "The step with the greatest force on the projectile, before anything had left. Its potential energy counts from the slab at rest and the projectile far away, and is a single point in each method on r²SCAN's structures. ", "fs": 11.5, "depth_Å": -1.05, "nearest_atom": "Si", "distance_Å": 1.14, "r²SCAN_force_eV_per_Å": 13.9, "the_projectile's_kinetic_energy_eV": 1.29, "potential_energy_eV": {"r²SCAN": 2.54, "r²SCAN+rVV10": 2.52, "PBEsol": 2.44, "RPBE": 2.71}, "the_methods'_spread": "0.27 eV, which is 5% of the impact's energy"}, "starting_structure": {"about": "36 atoms at and beneath the first contact, relaxed in r²SCAN. All places are in Cartesian Å, with x and y from the aim, and z from the host's top. The line of flight crosses x = y = 0 at z = -0.01.", "cell": [[10.872, 10.872, 0.0], [-10.872, 10.872, 0.0], [0.0, 0.0, 27.1]], "r²SCAN_gap_on_these_k-points_eV": 1.33, "atoms": ["H -0.47 0.34 1.39", "H 1.98 -2.11 1.40", "H 2.25 3.06 1.39", "H -3.19 -2.38 1.39", "H 4.70 0.61 1.40", "H -3.45 3.32 1.40", "H -0.73 -4.83 1.40", "Si 1.61 -1.74 0.00", "Si 4.33 0.98 0.00", "Si -1.11 -4.45 0.00", "Si -3.83 3.70 0.00", "Si -0.09 -0.03 -0.01", "Si 2.62 2.68 -0.01", "Si -2.81 -2.75 -0.01", "Si 3.40 -0.81 -1.21", "Si 0.68 -3.53 -1.21", "Si -2.04 4.63 -1.21", "Si -4.75 1.91 -1.21", "Si 0.84 1.75 -1.22", "Si -1.88 -0.96 -1.22", "Si 3.55 4.47 -1.22", "Si -4.60 -3.68 -1.22", "Si -0.60 3.19 -2.45", "Si -3.32 0.47 -2.45", "Si 4.83 -2.24 -2.45", "Si 2.11 -4.96 -2.45", "Si 2.12 0.47 -2.71", "Si -0.60 -2.25 -2.71", "Si -1.96 1.83 -3.84", "Si 0.76 4.55 -3.84", "Si -4.68 -0.89 -3.84", "Si 0.76 -0.89 -4.03", "Si 3.48 1.83 -4.03", "Si -1.95 -3.61 -4.03", "Si -0.63 0.50 -5.29", "Si 2.15 -2.28 -5.30"]}, "notes_on_the_results": {"doubts": ["The run reached its limit of steps at 223 fs, so more might yet have happened."]}, "run_times": ["r²SCAN relaxation in VASP (192 atoms): 1,666 s on 32 vCPUs (AMD EPYC).", "single points of a free atom or molecule in VASP, in several spin states (r²SCAN) (1 atoms): 30 s on 16 vCPUs (AMD EPYC).", "a leg of a r²SCAN trajectory in VASP, 7 runs (193 atoms): 1,804 to 8,201 s each on 32 vCPUs (AMD EPYC, Intel Xeon).", "single points in VASP (r²SCAN, r²SCAN+rVV10, PBEsol, RPBE), 2 runs (192 to 193 atoms): 317 to 1,365 s each on 32 vCPUs (AMD EPYC).", "single points of a free atom or molecule in VASP, in several spin states (r²SCAN, r²SCAN+rVV10, PBEsol, RPBE) (1 atoms): 65 s on 16 vCPUs (AMD EPYC).", "r²SCAN relaxation in VASP, after an impact (192 atoms): 1,007 s on 32 vCPUs (AMD EPYC).", "r²SCAN single point in VASP, with Bader's charges by critic2 (192 atoms): 299 s on 32 vCPUs (Intel Xeon)."]}